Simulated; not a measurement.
{"material": "Pm-3m NdCd(111) on C2/c ZnSiO₃(100)", "family": "metals on semiconductors and insulators", "design": {"substrate": "ZnSiO3", "film": "NdCd", "fit": 1}, "method": "One abrupt interface between two stoichiometric slabs in vacuum, at 0 K, with the film strained to the substrate. Indices are on the axes of each space group's standard setting. Each crystal was relaxed beforehand in r²SCAN+rVV10 in VASP. The learned potential PET-MAD ranked its faces and endings, and with D3 chose the arrangement, and but for magnetic metals and some other magnets set the film's thinning and inner displacements and each slab's far face, which DFT holds as they are. r²SCAN+rVV10 in our DFT code (PAW, 480 eV, dipole correction) relaxed up to 6 Å on each side of the interface, and the same atoms of each slab alone, for up to three pairs of endings. The values are those of the pair with the highest work of separation less the cost of its two cuts, which is the potential's less what the bare slabs gain in DFT. Band edges are those of the unstrained bulk crystals in HSE06, plus any spin–orbit shift from r²SCAN in VASP, lined up by the atoms' potentials in each slab's middle, and followed to the interface along any field there.", "check_against_measurements": {"summary": "The barriers were compared with published measurements on 249 pairs, whatever face was measured and with a pair's two barriers related by its measured gap, and were 0.45 eV off for electrons and 0.53 for holes (root mean square), with the largest misses on wide gaps. Their differences between two substrates under one metal beat predicting none, though for electrons only narrowly without the gaps of over 5 eV, but those between two metals on one substrate didn't: they were 0.44 eV off against 0.38, though 70% of those measured at 0.2 eV or more had the right sign. The works were compared with those of 62 pairs, mostly from liquid drops on ceramics or glass and then raised by 28% (the median by which the solid metals' calculated surface energies exceed their liquids' measured surface tensions), and were 0.76 J/m² too high on average, most of all on nitrides, SiC and diamond, and their differences were worse than predicting none (1.04 against 0.54 J/m²). The dipole is unchecked. Where two metals' barriers were calculated to differ by 0.65 eV or more, the measured difference was typically a third of that, so a ranking of metals is the calculation's, and may not hold in real contacts. The 25 electron barriers that were calculated at 0.6 eV or less, with 1.5 eV or more for holes, were 0.5 eV too low on average. About a fifth of the library was added after this comparison: most of its magnets, ordered alloys and semimetals, every crystal of over 24 atoms, and those with Pr, Nd or a noble gas. Eleven electron barriers with those metals, seven of them Cr's, were then 0.77 eV off, or 0.43 without Cr on BN, which was 2.2 eV too low. Three more were stopped unfinished.", "properties": {"electron barrier": {"bar": "missed, with an error in a change of substrate of 0.63 eV, against a bar of 0.40 and 1.31 for predicting no change", "least_change_taken_as_resolved": "0.65 eV"}, "hole barrier": {"bar": "missed, with an error in a change of substrate of 0.80 eV, against a bar of 0.40 and 1.71 for predicting no change", "least_change_taken_as_resolved": "0.8 eV"}}, "failed": {"a barrier's change between two metals on one substrate": "an error of 0.44 eV, against a bar of 0.40 and 0.38 for predicting no change", "work of separation": "an error in a change of 1.04 J/m², against a bar of 0.45 and 0.54 for predicting no change"}}, "known_limit": "Against measurements of liquid metals on crystals with a gap, this method's works of separation did worse than predicting no change. They are those of ideal, clean faces, and can be many times the measured ones, above all on diamond, SiC and nitrides.", "warnings": ["The 4f electrons of Nd are held in the core, as for a trivalent atom, by pslibrary's PAW files with an added f projector that was set by agreement with VASP.", "Nothing tests how far the two crystals would react in time, or whether this interface could be grown. Other faces, endings or oxygen contents can give very different values."], "caution": "Some of these results are doubtful; see the notes after them.", "substrate": {"formula": "ZnSiO3", "space_group": "C2/c", "lattice_lengths_A": [9.714, 9.108, 5.284], "face": "(100)", "cells_in_the_ending": 1, "outer_planes_before_relaxing": "Zn₂, O₆ at 1.2 Å, Si₂ at 1.8 Å, Si₂ at 2.8 Å (the cut goes through a plane of Zn₄, and leaves it partly filled, with Zn₂)", "on_the_relaxed_bare_face": "each element's outermost atom lies at a depth of 0.0 Å for Zn, 0.3 Å for O and 1.0 Å for Si", "hse06_gap_eV": 5.55, "r2scan_rvv10_gap_without_spin_orbit_coupling_eV": 4.15, "spin_orbit_coupling_included": true, "bare_ionisation_energy_eV": 7.52, "bare_electron_affinity_eV": 1.97}, "film": {"formula": "NdCd", "space_group": "Pm-3m", "lattice_lengths_A": [3.823, 3.823, 3.823], "face": "(111)", "cells_in_the_ending": 1, "outer_planes_before_relaxing": "Nd, Cd at 1.1 Å, Nd at 2.2 Å", "on_the_relaxed_bare_face": "each element's outermost atom lies at a depth of 0.0 Å for Nd and 1.0 Å for Cd", "note": "The lattice lengths are the unstrained crystal's, and the bare levels the strained film's.", "bare_work_function_eV": 2.45}, "fit": "2 cells of NdCd(111) on 1 of ZnSiO₃(100), with [10-1] along [001], in 48.1 Å² and 104 atoms; the film is strained by −2.3% and −2.7% in the plane and +2.5% along its normal", "values": {"electron_barrier_eV": 0.56, "hole_barrier_eV": 4.99, "work_of_separation_J_per_m2": 2.83, "shortest_distance_across_A": 2.41, "interface_dipole_eV": -0.08}, "standard_errors": {}, "definitions": {"electron_barrier_eV": "The substrate's conduction edge less the Fermi level.", "hole_barrier_eV": "The Fermi level less the substrate's valence edge.", "work_of_separation_J_per_m2": "The energy to part the interface into two relaxed slabs, with the film still strained.", "shortest_distance_across_A": "The shortest distance between an atom of the substrate and one of the film.", "interface_dipole_eV": "How far joining raises the film's levels against the substrate's, from where a common vacuum level puts them."}, "search": ["the learned potential PET-MAD, with D3's dispersion, relaxed 32 placings of 2 pairs of endings, and has a work of separation of 2.96 J/m² for this one", "ZnSiO₃ ends, before relaxing and in one cell of its face, in Zn₂, O₆ at 1.2 Å, Si₂ at 1.8 Å, Si₂ at 2.8 Å (the cut goes through a plane of Zn₄, and leaves it partly filled, with Zn₂)", "NdCd ends, before relaxing and in one cell of its face, in Nd, Cd at 1.1 Å, Nd at 2.2 Å", "the potential has no spin, and was given La in place of Nd"], "other_endings": ["in the same DFT with NdCd ending in Cd, Nd at 1.1 Å, Cd at 2.2 Å, which ranks 0.96 J/m² behind: electron barrier 0.99 eV, hole barrier 4.56 eV, dipole +0.92 eV and work of separation 1.92 J/m², with a bare work function of 3.88 eV for NdCd and Nd–O nearest across (its joined cell's furthest atom, of Nd, moved 1.95 Å; less sure, for a rearranged joined cell, a rearranged bare slab and a slab that may have changed form)"], "bonding": "shortest distance across 2.41 Å (Nd–O, the film's atom first); contacts within 1.17 times their covalent radii and 0.7 Å of both atoms' shortest: Nd–O 12.5 per nm² at 2.41–2.99 Å, Cd–Zn 2.1 per nm² at 2.54 Å, Nd–Zn 2.1 per nm² at 3.02 Å", "structure": {"cell_A": [[5.284, 0.0, 0.0], [0.0, 9.108, 0.0], [0.0, 0.0, 44.8]], "symbols": "Zn Zn O O O O O O Si Si Si Si O O O O O O Zn Zn Zn Zn O O O O O O Si Si Si Si O O O O O O Zn Zn Zn Zn O O O O O O Si Si Si Si O O O O O O Zn Zn Zn Zn O O O O O O Si Si Si Si O O O O O O Zn Zn Cd Nd Cd Nd Cd Nd Cd Nd Cd Nd Cd Nd Cd Nd Cd Nd Cd Nd Cd Nd Cd Nd Cd Nd", "substrate_atoms": 80, "positions_from_the_learned_potential_A": [[5.17, 0.92, 6.86], [0.04, 6.56, 7.19], [0.85, 2.44, 7.19], [3.46, 6.56, 7.15], [3.38, 0.82, 7.34], [0.7, 8.33, 7.39], [4.05, 4.09, 7.48], [1.33, 5.0, 7.44], [0.3, 3.71, 7.92], [2.95, 5.25, 7.89], [3.31, 0.79, 8.92], [0.71, 8.4, 9.03], [4.83, 0.36, 9.48], [2.2, 8.81, 9.5], [0.36, 3.78, 9.56], [2.96, 5.3, 9.53], [2.93, 2.17, 9.68], [0.28, 6.93, 9.59], [1.37, 5.46, 10.73], [4.0, 3.56, 10.69], [1.35, 2.39, 10.69], [3.98, 6.66, 10.66], [2.46, 6.9, 11.81], [5.1, 2.2, 11.81], [4.99, 5.33, 11.82], [2.35, 3.78, 11.82], [0.68, 8.85, 11.99], [3.32, 0.26, 11.99], [2.15, 8.33, 12.49], [4.79, 0.77, 12.49], [4.99, 5.33, 13.45], [2.35, 3.78, 13.45], [1.17, 4.81, 13.95], [3.81, 4.3, 13.95], [2.14, 8.34, 14.12], [4.78, 0.77, 14.12], [4.68, 6.76, 14.13], [2.04, 2.35, 14.13], [3.12, 0.95, 15.24], [0.48, 8.16, 15.24], [3.12, 6.95, 15.24], [0.48, 2.15, 15.24], [4.2, 2.35, 16.34], [1.56, 6.76, 16.34], [1.45, 0.77, 16.36], [4.09, 8.34, 16.36], [2.42, 4.3, 16.53], [5.07, 4.81, 16.53], [3.89, 3.78, 17.02], [1.25, 5.33, 17.02], [1.45, 0.77, 17.99], [4.09, 8.33, 17.99], [2.91, 0.26, 18.48], [0.27, 8.85, 18.48], [3.9, 3.8, 18.67], [1.26, 5.3, 18.67], [1.13, 2.18, 18.72], [3.77, 6.92, 18.69], [4.83, 5.49, 19.69], [2.19, 3.62, 19.7], [4.84, 2.37, 19.77], [2.19, 6.76, 19.73], [0.63, 6.89, 20.81], [3.26, 2.22, 20.85], [3.2, 5.34, 20.92], [0.57, 3.78, 20.95], [4.13, 8.86, 21.06], [1.48, 0.24, 21.14], [0.3, 8.29, 21.55], [2.96, 0.79, 21.54], [3.21, 5.39, 22.51], [0.57, 3.77, 22.56], [4.67, 4.84, 23.12], [2.05, 4.33, 23.13], [0.2, 8.08, 23.16], [3.02, 0.89, 23.16], [2.83, 6.78, 23.23], [0.25, 2.41, 23.33], [3.72, 8.38, 24.12], [0.93, 0.78, 25.0], [0.95, 0.8, 37.94], [3.59, 8.4, 37.1], [0.94, 6.88, 36.09], [0.94, 0.81, 34.68], [3.58, 8.4, 33.67], [0.94, 6.89, 32.36], [0.94, 0.82, 31.23], [3.59, 8.4, 30.1], [0.94, 6.89, 28.5], [0.94, 0.84, 27.9], [3.58, 8.46, 26.73], [1.04, 6.68, 24.84], [3.59, 5.35, 37.94], [0.94, 3.84, 37.1], [3.59, 2.32, 36.09], [3.59, 5.36, 34.68], [0.94, 3.85, 33.67], [3.58, 2.34, 32.36], [3.58, 5.37, 31.23], [0.95, 3.88, 30.17], [3.58, 2.35, 28.53], [3.59, 5.37, 27.84], [0.93, 3.83, 26.81], [3.58, 2.56, 24.66]], "relaxed_positions_A": [[5.17, 0.92, 6.86], [0.04, 6.56, 7.19], [0.85, 2.44, 7.19], [3.46, 6.56, 7.15], [3.38, 0.82, 7.34], [0.7, 8.33, 7.39], [4.05, 4.09, 7.48], [1.33, 5.0, 7.44], [0.3, 3.71, 7.92], [2.95, 5.25, 7.89], [3.31, 0.79, 8.92], [0.71, 8.4, 9.03], [4.83, 0.36, 9.48], [2.2, 8.81, 9.5], [0.36, 3.78, 9.56], [2.96, 5.3, 9.53], [2.93, 2.17, 9.68], [0.28, 6.93, 9.59], [1.37, 5.46, 10.73], [4.0, 3.56, 10.69], [1.35, 2.39, 10.69], [3.98, 6.66, 10.66], [2.46, 6.9, 11.81], [5.1, 2.2, 11.81], [4.99, 5.33, 11.82], [2.35, 3.78, 11.82], [0.68, 8.85, 11.99], [3.32, 0.26, 11.99], [2.15, 8.33, 12.49], [4.79, 0.77, 12.49], [4.99, 5.33, 13.45], [2.35, 3.78, 13.45], [1.17, 4.81, 13.95], [3.81, 4.3, 13.95], [2.14, 8.34, 14.12], [4.78, 0.77, 14.12], [4.68, 6.76, 14.13], [2.04, 2.35, 14.13], [3.12, 0.95, 15.24], [0.48, 8.16, 15.24], [3.12, 6.95, 15.24], [0.48, 2.15, 15.24], [4.2, 2.35, 16.34], [1.56, 6.76, 16.34], [1.45, 0.77, 16.36], [4.09, 8.34, 16.36], [2.42, 4.3, 16.53], [5.07, 4.81, 16.53], [3.89, 3.78, 17.02], [1.25, 5.33, 17.02], [1.45, 0.77, 17.99], [4.09, 8.33, 17.99], [2.91, 0.26, 18.48], [0.27, 8.85, 18.48], [3.89, 3.78, 18.65], [1.25, 5.32, 18.65], [1.12, 2.2, 18.67], [3.77, 6.91, 18.67], [4.86, 5.51, 19.75], [2.21, 3.6, 19.75], [4.86, 2.4, 19.79], [2.22, 6.72, 19.78], [0.64, 6.92, 20.82], [3.27, 2.2, 20.84], [3.21, 5.32, 20.9], [0.56, 3.81, 20.9], [4.13, 8.86, 21.11], [1.49, 0.26, 21.13], [0.32, 8.31, 21.58], [2.96, 0.8, 21.59], [3.19, 5.36, 22.52], [0.56, 3.74, 22.52], [4.65, 4.79, 23.08], [2.04, 4.28, 23.05], [0.27, 8.16, 23.2], [2.95, 0.9, 23.21], [2.83, 6.76, 23.2], [0.2, 2.33, 23.16], [3.76, 8.36, 24.2], [1.06, 0.87, 24.47], [1.01, 0.8, 37.54], [3.65, 8.4, 36.7], [1.01, 6.88, 35.68], [1.01, 0.81, 34.28], [3.65, 8.4, 33.27], [1.01, 6.89, 31.96], [1.01, 0.82, 30.83], [3.66, 8.4, 29.93], [1.04, 6.89, 28.46], [0.98, 0.82, 27.49], [3.63, 8.36, 26.74], [1.14, 6.7, 24.91], [3.66, 5.35, 37.54], [1.01, 3.84, 36.7], [3.65, 2.32, 35.68], [3.65, 5.36, 34.28], [1.01, 3.85, 33.27], [3.65, 2.34, 31.96], [3.65, 5.37, 30.83], [1.01, 3.85, 29.91], [3.62, 2.27, 28.46], [3.69, 5.32, 27.63], [1.07, 3.87, 26.61], [3.72, 2.56, 24.82]], "largest_force_eV_per_A": 0.073}, "notes_on_the_results": {"warnings": ["ZnSiO₃'s bare levels, and so the dipole, are those of its partly filled plane, and may be far from a real surface's. So may the line-up, where the crystals hardly bond.", "The joined cell has rearranged, moving an atom of Zn in ZnSiO₃ by 2.7 Å, and another search could end elsewhere.", "Alone, the slab of ZnSiO₃ has rearranged, moving an atom of Zn by 2.8 Å. Its bare levels are that slab's, and the work is measured against it."]}, "run_times": ["structure search with the learned potential PET-MAD and D3 (104 atoms): 342 s on 16 vCPUs (AMD EPYC).", "r²SCAN+rVV10 potentials and edges of a bulk crystal in our DFT code (20 atoms): 7 s on 16 vCPUs (AMD EPYC).", "HSE06 band edges of a bulk crystal in our DFT code (20 atoms): 13 s on 16 vCPUs (AMD EPYC).", "r²SCAN+rVV10 relaxation of a slab in our DFT code, 5 runs (24 to 104 atoms): 38 to 344 s each on 16 vCPUs (AMD EPYC).", "r²SCAN+rVV10 single point of a slab in our DFT code, 5 runs (24 to 104 atoms): 33 to 223 s each on 16 vCPUs (AMD EPYC, Intel Xeon)."]}